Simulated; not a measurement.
{"material": "amorphous Ge₂₉Si₂₀Se₅₁", "family": "chalcogenide glasses", "design": {"Ge": 29, "As": 0, "Sb": 0, "Si": 20, "Ga": 0, "chalcogens": {"Se": 100}}, "nominal_atomic_percent": {"Ge": 29, "Si": 20, "Se": 51.0}, "method": "One small cell of this glass, which a learned potential quenched from the melt. r²SCAN-D3 in the DFT code relaxed the atoms without spin, in a cell whose volume the potential had set, and HSE06 was run on the result. A gap lies between a cell's highest filled and lowest empty levels at Γ. The gap without tail states leaves about four orbitals per hundred atoms out of each band. The formation energy is from the elements' crystals, with no correction. The quench is many orders of magnitude faster than any real melt's, and the glass has no hydrogen or pores, so a deposited film may be denser or lighter. This composition may crystallise or unmix when it is really melted. In tests r²SCAN-D3 lowered the potential's resting cells by 20 to 75 meV/atom, so the potential's structures are approximate.", "check_against_measurements": "None of these values has been checked against measurements.", "atoms_in_the_cell": {"Ge": 23, "Se": 41, "Si": 16}, "shows_crystalline_order": false, "formation_energy_ev_per_atom": -0.204, "r2scan_gap_ev": 1.053, "r2scan_gap_without_tail_states_ev": 1.695, "hse06_gap_ev": 1.463, "hse06_gap_without_tail_states_ev": 2.127, "relaxation": {"converged": true, "steps": 18, "energy_change_ev": -1.976, "largest_force_left_ev_per_angstrom": 0.02}, "structure_from_the_learned_potential": {"cubic_cell_side_angstrom": 13.158, "positions_angstrom": {"Ge": [[13.069, 3.318, 2.683], [12.813, 9.123, 5.933], [7.67, 5.703, 4.885], [2.936, 4.955, 11.567], [10.142, 12.987, 2.811], [5.432, 6.295, 5.996], [10.654, 8.613, 13.072], [9.454, 7.903, 10.997], [6.231, 12.37, 0.62], [9.569, 9.955, 1.812], [12.657, 10.002, 12.307], [10.563, 5.647, 10.444], [6.92, 7.758, 11.571], [10.631, 8.21, 6.811], [10.197, 9.236, 9.038], [2.035, 9.607, 12.55], [4.431, 1.469, 11.247], [9.738, 5.994, 6.251], [4.215, 7.146, 12.068], [3.3, 2.969, 12.996], [7.211, 3.211, 0.641], [4.084, 11.217, 3.682], [4.933, 3.267, 1.614]], "Se": [[3.109, 8.728, 10.411], [6.785, 1.316, 12.277], [0.654, 8.589, 3.806], [5.731, 10.004, 7.109], [1.187, 3.818, 8.397], [10.905, 2.709, 7.556], [5.814, 0.027, 3.119], [1.29, 1.926, 0.819], [9.343, 0.175, 5.029], [11.477, 6.51, 0.922], [3.108, 12.388, 5.612], [4.377, 8.081, 4.641], [9.68, 12.931, 9.954], [1.879, 5.352, 5.191], [10.841, 2.003, 1.868], [3.079, 11.975, 8.979], [12.386, 12.399, 12.485], [3.137, 8.097, 0.857], [6.479, 10.799, 10.671], [11.352, 5.4, 4.518], [1.983, 11.819, 2.451], [12.23, 3.331, 11.23], [4.455, 5.392, 2.492], [7.741, 3.57, 8.614], [8.255, 6.945, 2.879], [7.95, 3.335, 4.248], [1.625, 8.558, 7.19], [8.775, 12.179, 0.918], [12.734, 6.707, 9.996], [12.432, 10.133, 9.759], [4.35, 2.621, 5.325], [7.456, 5.123, 12.188], [6.418, 7.004, 9.28], [4.541, 3.848, 9.929], [0.522, 1.566, 4.299], [6.242, 0.269, 7.839], [12.5, 11.524, 6.084], [9.242, 9.603, 5.413], [3.337, 11.703, 12.501], [11.587, 11.143, 2.621], [0.148, 0.424, 9.021]], "Si": [[9.306, 11.325, 8.332], [10.112, 5.652, 2.567], [4.171, 10.816, 10.594], [4.239, 1.685, 3.245], [4.569, 11.96, 7.269], [9.081, 3.514, 2.256], [0.751, 4.786, 10.42], [4.055, 4.811, 4.692], [6.594, 4.894, 10.063], [9.802, 4.614, 8.269], [2.198, 7.638, 5.185], [12.575, 2.564, 9.077], [11.866, 12.356, 10.285], [6.987, 11.348, 8.466], [10.217, 11.524, 6.156], [2.05, 0.895, 2.773]]}}, "structure_relaxed_by_dft": {"cubic_cell_side_angstrom": 13.158, "positions_angstrom": {"Ge": [[13.084, 3.48, 2.761], [12.593, 9.04, 5.84], [7.443, 5.902, 4.847], [3.03, 4.828, 11.587], [10.164, 0.002, 2.769], [5.223, 6.555, 6.102], [10.578, 8.771, 12.965], [9.56, 7.898, 10.848], [6.192, 12.499, 0.98], [9.967, 9.963, 2.132], [12.661, 9.907, 11.923], [10.609, 5.571, 10.703], [7.115, 7.973, 11.593], [10.395, 8.252, 6.65], [10.208, 9.303, 8.929], [1.832, 9.03, 12.249], [4.567, 1.307, 11.295], [9.601, 5.95, 6.16], [4.16, 6.876, 12.59], [3.318, 2.825, 12.953], [7.07, 3.325, 0.679], [4.312, 11.357, 3.923], [4.809, 3.436, 1.595]], "Se": [[3.288, 8.192, 10.406], [6.86, 1.284, 12.518], [0.385, 8.661, 3.682], [5.799, 10.079, 7.136], [1.31, 3.998, 8.229], [10.954, 2.819, 7.611], [6.013, 0.321, 3.315], [1.317, 1.997, 0.946], [9.444, 0.353, 5.026], [11.202, 6.461, 0.693], [3.107, 12.41, 5.826], [4.091, 8.25, 4.569], [9.975, 12.92, 10.003], [1.734, 5.314, 4.809], [10.613, 2.186, 1.767], [3.044, 11.627, 9.319], [12.932, 12.33, 12.132], [1.965, 7.282, 0.614], [6.537, 10.613, 10.753], [11.206, 5.543, 4.363], [2.326, 11.975, 2.524], [12.705, 3.027, 11.142], [4.577, 5.585, 2.455], [7.792, 3.645, 8.535], [8.046, 7.129, 2.837], [7.789, 3.494, 4.254], [1.287, 8.223, 7.076], [8.718, 12.069, 1.159], [12.883, 6.655, 10.373], [12.533, 10.132, 9.437], [4.382, 2.862, 5.362], [7.615, 5.015, 12.162], [6.368, 6.947, 9.41], [4.612, 3.633, 9.999], [0.533, 1.726, 4.345], [6.061, 0.271, 8.145], [12.411, 11.411, 6.136], [9.089, 9.766, 5.289], [3.52, 10.721, 12.818], [11.878, 11.62, 2.43], [0.329, 0.459, 8.52]], "Si": [[9.35, 11.477, 8.337], [9.899, 5.876, 2.465], [4.229, 10.305, 10.734], [4.321, 1.883, 3.325], [4.444, 11.89, 7.519], [8.906, 3.705, 2.293], [0.927, 4.739, 10.372], [4.023, 5.034, 4.654], [6.63, 4.819, 10.086], [9.876, 4.771, 8.345], [1.95, 7.599, 4.972], [12.799, 2.604, 8.895], [12.208, 12.411, 9.991], [7.013, 11.398, 8.545], [10.14, 11.618, 6.108], [2.158, 1.017, 2.897]]}}, "run_times": ["a learned potential's quench at 0.5 K/ps in LAMMPS, 4 melts to a run, 4 runs (400 atoms): 6,989 to 7,044 s each on 4 vCPUs (AMD EPYC).", "a learned potential's quench of 6 small cells in LAMMPS (80 atoms): 235 s on 4 vCPUs (AMD EPYC).", "r²SCAN-D3 relaxation, 6 runs (79 to 81 atoms): 69 to 593 s each on 16 vCPUs (AMD EPYC, Intel Xeon).", "r²SCAN-D3 single point, 6 runs (79 to 81 atoms): 9 to 17 s each on 16 vCPUs (AMD EPYC).", "HSE06 single point, 6 runs (79 to 81 atoms): 34 to 43 s each on 16 vCPUs (AMD EPYC)."]}